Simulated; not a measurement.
{"property": "energy of slip along a plane", "host": "TiSi", "host_structure": "FeB-type", "slip": "slip by [1 0 0] on (0 1 0)", "series": ["The slip by [1 0 0] on (0 1 0) in FeB-type crystals", "Slip in FeB-type TiSi"], "definition": "It's the generalised stacking-fault energy: the excess over the perfect crystal, for each unit of area, as the crystal above a plane slips on that below. Its highest value is the unstable fault energy, and isn't a dislocation's Peierls barrier. On the straight path the atoms and the cell relax only along the normal. No atom relaxes along the vector, and the plane keeps its smallest cell, so a lower route may exist. This slip was chosen for its wide gap and short vector, and needn't be one that the crystal uses. Where the plane has unlike gaps between its layers of atoms, the curve is for one of them, which the structure shows.", "method": "r²SCAN, with plane waves and PAW, in a leaning periodic cell of 48 atoms with no vacuum, and one slip plane in its 22 Å. The learned potential PET-MAD mapped 187 shifts, up to 2.3 Å to either side of the straight path. It found no route over 4% lower, and r²SCAN's top fell by under 2% when it was shaken and freed sideways. The plane waves faded out smoothly about a cutoff of 360 eV, with Gaussian smearing of 0.2 eV, and energies are taken to zero width. It was relaxed on 7×5×1 k-points, and its energy is on 11×9×2. The DFT code's search for lower electronic states ran on each final structure, on the coarser mesh, and included magnetic ones. PBEsol, RPBE and LDA repeated the highest points as single points on r²SCAN's structures, at 330, 330 and 330 eV. The structures were scaled by 0.995 for PBEsol, 1.011 for RPBE and 0.987 for LDA, which brings the pure host to that functional's own volume. There is no spin–orbit coupling, and no vibration or temperature. Neighbours are listed out to 3.02 Å, or to 1.22 times the nearest one's distance if that is more.", "known_errors": "The energy of slip hasn't been checked against measurements. Cells half as long again moved six curves' tops by 0.3% on average. A search on a wider grid, with about four times the points, found no lower unbroken path for any of 20 curves drawn at random.", "doubts": ["Some of these results are doubtful; see the notes after them."], "geometry_r2SCAN": {"vector_in_the_printed_cells_ang": [0.0, -6.506, 0.0], "its_length_ang": 6.506, "gap_between_the_atomic_planes_ang": 1.816}, "straight_path": {"highest_energy_mJ_per_m2": {"r2SCAN": 2349, "PBEsol": 2362, "RPBE": 2077, "LDA": 2463}, "agreement": "The methods agree on the sign. They span 386, or 17% of their mean size.", "its_share_of_the_vector": 0.28, "steepest_slope_r2SCAN_GPa": 24.64, "curve_r2SCAN": {"share_of_the_vector": [0.062, 0.125, 0.188, 0.25, 0.28, 0.312, 0.375, 0.438, 0.5, 0.562, 0.625, 0.688, 0.75, 0.812, 0.875, 0.938], "energy_mJ_per_m2": [521, 1374, 2003, 2315, 2349, 2302, 1980, 1520, 1451, 1593, 1668, 1688, 1711, 1708, 1459, 604], "restoring_stress_GPa": [20.66, 18.94, 11.26, 3.36, -0.23, -3.88, -11.51, -7.29, 2.47, 2.94, 0.81, 0.58, 0.73, -1.49, -12.95, -24.58], "expansion_along_the_normal_ang": [0.1, 0.28, 0.5, 0.64, 0.64, 0.6, 0.4, 0.24, 0.34, 0.52, 0.65, 0.71, 0.72, 0.64, 0.42, 0.12], "largest_moment_muB": [0.0, 0.0, 0.0, 0.0, 0.2, 0.3, 0.0, 0.0, 0.0, 0.0, 0.0, 0.0, 0.0, 0.0, 0.0, 0.0], "shortest_distance_across_the_plane_ang": ["Si–Si 2.39", "Ti–Si 2.48", "Si–Ti 2.57", "Ti–Si 2.66", "Si–Ti 2.68", "Si–Ti 2.67", "Ti–Si 2.63", "Ti–Ti 2.62", "Ti–Si 2.57", "Si–Ti 2.53", "Si–Ti 2.52", "Si–Ti 2.52", "Ti–Si 2.52", "Ti–Si 2.51", "Si–Ti 2.45", "Ti–Si 2.42"]}, "at_the_highest_point_r2SCAN": {"on_the_coarser_mesh_mJ_per_m2": 2360, "nearest_inequivalent_atoms": [{"element": "Ti", "height_ang": -1.38, "neighbours_ang": "2 Si at 2.516, 1 Si at 2.568, 1 Si at 2.675, 1 Si at 2.722, 1 Si at 2.761, 1 Ti at 2.913", "bader_charge_e": 1.23, "moment_muB": 0.2}, {"element": "Si", "height_ang": -1.2, "neighbours_ang": "1 Si at 2.466, 1 Ti at 2.568, 1 Ti at 2.675, 2 Ti at 2.681, 1 Ti at 2.722, 1 Ti at 2.761, 1 Si at 2.920", "bader_charge_e": -1.14, "moment_muB": 0.02}, {"element": "Si", "height_ang": 1.01, "neighbours_ang": "1 Si at 2.466, 1 Ti at 2.568, 1 Ti at 2.675, 2 Ti at 2.681, 1 Ti at 2.722, 1 Ti at 2.761, 1 Si at 2.920", "bader_charge_e": -1.14, "moment_muB": 0.02}, {"element": "Ti", "height_ang": 1.2, "neighbours_ang": "2 Si at 2.516, 1 Si at 2.568, 1 Si at 2.675, 1 Si at 2.722, 1 Si at 2.761, 1 Ti at 2.913", "bader_charge_e": 1.23, "moment_muB": 0.2}, {"element": "Si", "height_ang": 2.93, "neighbours_ang": "1 Si at 2.407, 1 Si at 2.466, 2 Ti at 2.516, 1 Ti at 2.562, 2 Ti at 2.587, 1 Ti at 2.717, 1 Ti at 2.755", "bader_charge_e": -1.32, "moment_muB": 0.01}, {"element": "Ti", "height_ang": 2.98, "neighbours_ang": "2 Si at 2.556, 1 Si at 2.562, 2 Si at 2.681, 1 Si at 2.717, 1 Si at 2.755", "bader_charge_e": 1.27, "moment_muB": -0.01}], "cell_ang": [[4.99, 0.0, 0.0], [0.0, 6.506, 0.0], [0.0, -1.822, 22.428]], "atoms_ang": ["Ti 1.855 4.398 0.901", "Ti 0.640 1.145 0.901", "Si 4.268 3.539 0.902", "Si 3.217 0.286 0.902", "Ti 4.350 5.362 2.722", "Ti 3.135 2.109 2.722", "Si 1.773 6.220 2.717", "Si 0.722 2.967 2.717", "Ti 1.855 4.398 4.528", "Ti 0.640 1.145 4.528", "Si 4.268 3.539 4.535", "Si 3.217 0.286 4.535", "Ti 4.350 5.362 6.353", "Ti 3.135 2.109 6.353", "Si 1.773 -0.286 6.348", "Si 0.722 2.967 6.348", "Ti 1.855 4.398 8.137", "Ti 0.640 1.145 8.137", "Si 4.268 3.539 8.187", "Si 3.217 0.286 8.187", "Ti 4.350 5.362 9.920", "Ti 3.135 2.109 9.920", "Si 1.773 -0.286 10.102", "Si 0.722 2.967 10.102", "Ti 1.855 2.576 12.494", "Ti 0.640 -0.677 12.494", "Si 4.268 1.717 12.312", "Si 3.217 4.971 12.312", "Ti 4.350 3.540 14.277", "Ti 3.135 0.287 14.277", "Si 1.773 4.398 14.227", "Si 0.722 1.145 14.227", "Ti 1.855 2.576 16.061", "Ti 0.640 -0.677 16.061", "Si 4.268 1.717 16.066", "Si 3.217 4.971 16.066", "Ti 4.350 3.540 17.886", "Ti 3.135 0.287 17.886", "Si 1.773 4.398 17.879", "Si 0.722 1.145 17.879", "Ti 1.855 2.576 19.693", "Ti 0.640 -0.677 19.693", "Si 4.268 1.717 19.698", "Si 3.217 -1.536 19.698", "Ti 4.350 3.540 21.513", "Ti 3.135 0.287 21.513", "Si 1.773 4.398 21.512", "Si 0.722 1.145 21.512"]}}, "perfect_crystal_r2SCAN": {"space_group": "Pnma (62)", "unstrained_cell_to_which_the_indices_refer": {"a_ang": 6.506, "b_ang": 3.631, "c_ang": 4.99, "alpha": 90.0, "beta": 90.0, "gamma": 90.0}, "bulk_modulus_at_fixed_shape_and_sites_GPa": 155, "atoms": [{"element": "Ti", "neighbours_ang": "1 Si at 2.561, 4 Si at 2.574, 1 Si at 2.716, 1 Si at 2.755", "bader_charge_e": 1.25}, {"element": "Si", "neighbours_ang": "2 Si at 2.389, 1 Ti at 2.561, 4 Ti at 2.574, 1 Ti at 2.716, 1 Ti at 2.755", "bader_charge_e": -1.25}]}, "notes_on_the_results": {"doubts": ["r²SCAN gave atoms moments of up to 0.3 μB, though the host isn't a magnet. It tends to overstate metals' magnetism."]}, "run_times": ["r²SCAN relaxation of the perfect crystal, in the DFT code (8 atoms): 78 s on 8 vCPUs (AMD EPYC).", "a search of paths of slip on the learned potential PET-MAD (32 atoms): 53 s on 16 vCPUs (AMD EPYC).", "r²SCAN single points of the perfect crystal, in the DFT code (48 atoms): 142 s on 8 vCPUs (AMD EPYC).", "r²SCAN relaxations and single points along a slip, in the DFT code, 17 runs (48 atoms): 115 to 721 s each on 16 vCPUs (AMD EPYC).", "PBEsol search for the perfect crystal's volume, in the DFT code (8 atoms): 22 s on 8 vCPUs (AMD EPYC).", "PBEsol single points on r²SCAN's structures, in the DFT code (48 atoms): 65 s on 16 vCPUs (AMD EPYC).", "RPBE search for the perfect crystal's volume, in the DFT code (8 atoms): 38 s on 8 vCPUs (AMD EPYC).", "RPBE single points on r²SCAN's structures, in the DFT code (48 atoms): 80 s on 16 vCPUs (AMD EPYC).", "LDA search for the perfect crystal's volume, in the DFT code (8 atoms): 21 s on 8 vCPUs (AMD EPYC).", "LDA single points on r²SCAN's structures, in the DFT code (48 atoms): 73 s on 16 vCPUs (AMD EPYC)."]}